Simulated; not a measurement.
{"series": "Single impacts of F on bare W(110), along the normal, aimed at a point 0.1 Å from the highest W atom", "what_changes": "the impact's energy", "about": "These values are gathered from the members' own records, and the series may have further members that aren't given here. A pair of members is compared in the methods that have both. The methods disagree on it if two put it in opposite orders, each by more than any stated margin, and it's otherwise too close to tell if one is within that margin. Signs are counted likewise. A percentage is null where the mean size is within the margin. Agreement between methods doesn't show that they're right.", "quantities": [{"quantity": "the share of its energy that the projectile takes away, in %", "methods_and_checks": ["Each value is from one trajectory of a neutral atom into a slab at rest, by Born–Oppenheimer dynamics in VASP in the functional that is named. It hasn't been checked against measurements. The periodic cells are small, which can change what leaves and the damage. Such cells were tested against much larger ones with Ar, on a learned potential. Where either cell lost an atom off its top, both lost as many in about 70%. The counts of broken bonds differed by 28% of their mean. Bonds are judged by distance."], "members": [{"member": "5 eV", "note": "In r²SCAN: The F is reflected, and keeps 3.59 eV (71.8% of its energy). Nothing else leaves within 104 fs. No bond is left broken or new. Its own record lists a doubt.", "r²SCAN": 71.8}, {"member": "25 eV", "note": "In r²SCAN: The F is reflected, and keeps 17.47 eV (69.9% of its energy). Nothing else leaves within 148 fs. No bond is left broken or new. Its own record lists a doubt.", "r²SCAN": 69.9}]}, {"quantity": "the projectile's greatest depth beneath the host's highest atom, in Å", "methods_and_checks": ["Each value is from one trajectory of a neutral atom into a slab at rest, by Born–Oppenheimer dynamics in VASP in the functional that is named. It hasn't been checked against measurements."], "members": [{"member": "5 eV", "note": "Its own record lists a doubt.", "r²SCAN": -1.39}, {"member": "25 eV", "note": "Its own record lists a doubt.", "r²SCAN": -1.17}]}, {"quantity": "the greatest kinetic energy of any of the slab's atoms, in eV", "methods_and_checks": ["Each value is from one trajectory of a neutral atom into a slab at rest, by Born–Oppenheimer dynamics in VASP in the functional that is named. It hasn't been checked against measurements."], "members": [{"member": "5 eV", "note": "Its own record lists a doubt.", "r²SCAN": 1.78}, {"member": "25 eV", "note": "Its own record lists a doubt.", "r²SCAN": 7.81}]}, {"quantity": "the potential energy at the step with the greatest force on the projectile, in eV", "methods_and_checks": ["Single points in VASP on structures from one r²SCAN trajectory for each member, counted from the slab at rest and the projectile far away. All the methods share those structures, and what an impact leaves is partly chance, so their agreement doesn't make a jump between members a trend. No such energy has been checked against a measurement."], "members": [{"member": "5 eV", "note": "Its own record lists a doubt.", "r²SCAN": 4.68, "r²SCAN+rVV10": 4.58, "PBEsol": 4.13, "RPBE": 5.36}, {"member": "25 eV", "note": "Its own record lists a doubt.", "r²SCAN": 22.93, "r²SCAN+rVV10": 22.83, "PBEsol": 22.23, "RPBE": 23.8}], "agreement": {"margin": 0.2, "all methods": {"on_each_member's_sign": {"agree": 2, "disagree": 0}, "on_each_pair's_order": {"agree": 1, "disagree": 0}}, "r²SCAN+rVV10 against r²SCAN": {"on_each_member's_sign": {"agree": 2, "disagree": 0}, "on_each_pair's_order": {"agree": 1, "disagree": 0}, "mean_difference": -0.1, "mean_absolute_difference_as_percent_of_the_mean_size": 0.7, "mean_absolute_difference_in_changes_between_members_as_percent_of_their_mean_size": 0.0}, "PBEsol against r²SCAN": {"on_each_member's_sign": {"agree": 2, "disagree": 0}, "on_each_pair's_order": {"agree": 1, "disagree": 0}, "mean_difference": -0.625, "mean_absolute_difference_as_percent_of_the_mean_size": 4.5, "mean_absolute_difference_in_changes_between_members_as_percent_of_their_mean_size": 0.8}, "RPBE against r²SCAN": {"on_each_member's_sign": {"agree": 2, "disagree": 0}, "on_each_pair's_order": {"agree": 1, "disagree": 0}, "mean_difference": 0.775, "mean_absolute_difference_as_percent_of_the_mean_size": 5.6, "mean_absolute_difference_in_changes_between_members_as_percent_of_their_mean_size": 1.0}}}]}